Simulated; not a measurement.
{"material": "F-43m BN(100) on R-3 BaSnF₆(10-10)", "family": "junctions of semiconductors and insulators", "design": {"substrate": "BaSnF6", "film": "BN F-43m", "fit": 1}, "method": "One abrupt interface between two stoichiometric slabs in vacuum, at 0 K, with the film strained to the substrate. Indices are on the axes of each space group's standard setting. Each crystal was relaxed beforehand in r²SCAN+rVV10 in VASP. The learned potential PET-MAD ranked its faces and endings, and with D3 chose the arrangement, and but for magnetic metals and some other magnets set the film's thinning and inner displacements and each slab's far face, which DFT holds as they are. r²SCAN+rVV10 in our DFT code (PAW, 480 eV, dipole correction) relaxed up to 6 Å on each side of the interface, and the same atoms of each slab alone, for up to three pairs of endings. The values are those of the pair with the highest work of separation less the cost of its two cuts, which is the potential's less what the bare slabs gain in DFT. Band edges are those of the unstrained bulk crystals in HSE06, plus any spin–orbit shift from r²SCAN in VASP, lined up by the atoms' potentials in each slab's middle, and followed to the interface along any field there.", "check_against_measurements": {"summary": "The valence offsets were compared with published measurements on 103 pairs, whatever face was measured, and the conduction offsets on 40, many of them derived from measured gaps. They were 0.91 and 0.93 eV off (root mean square). Half of the valence offsets were within 0.38 eV, but 19 missed by over 1 eV, and the worst by 3.9 eV. Sorted afterwards, those with a face that is said to be made neutral by a partly filled plane, or with a warning of a field, did no better than predicting no change, and those with a gap of over 6 eV were about 1.2 eV off. The work and the dipole are unchecked. About a fifth of the library was added after this comparison: most of its magnets, ordered alloys and semimetals, every crystal of over 24 atoms, and those with Pr, Nd or a noble gas.", "properties": {"valence offset": {"bar": "missed, with a mean error in a change of 0.92 eV, against a bar of 0.35 and 1.76 for predicting no change", "least_change_taken_as_resolved": "0.95 eV"}, "conduction offset": {"bar": "missed, with a mean error in a change of 0.70 eV, against a bar of 0.35 and 1.42 for predicting no change", "least_change_taken_as_resolved": "0.95 eV"}}}, "known_limit": "Our DFT code often warns that a k-mesh, which is shifted off Γ, lacks the crystal's symmetry. For 107 bulk crystals with that warning, the HSE06 gaps were within 0.1 eV of VASP's. Its effect on the slabs is untested.", "warnings": ["Nothing tests how far the two crystals would react in time, or whether this interface could be grown. Other faces, endings or oxygen contents can give very different values."], "caution": "Some of these results are doubtful; see the notes after them.", "substrate": {"formula": "BaSnF6", "space_group": "R-3", "lattice_lengths_A": [7.32, 7.32, 7.318], "face": "(10-10)", "cells_in_the_ending": 1, "outer_planes_before_relaxing": "F, F at 0.4 Å, F at 1.1 Å, BaSn at 1.5 Å (the cut goes through a plane of F₂, and leaves it partly filled, with F)", "on_the_relaxed_bare_face": "each element's outermost atom lies at a depth of 0.0 Å for F, 1.4 Å for Sn and 1.6 Å for Ba", "hse06_gap_eV": 7.75, "r2scan_rvv10_gap_without_spin_orbit_coupling_eV": 6.27, "spin_orbit_coupling_included": true, "bare_ionisation_energy_eV": 11.16, "bare_electron_affinity_eV": 3.41}, "film": {"formula": "BN", "space_group": "F-43m", "lattice_lengths_A": [3.611, 3.611, 3.611], "face": "(100)", "cells_in_the_ending": 2, "outer_planes_before_relaxing": "B, N₂ at 0.9 Å, B₂ at 1.8 Å, N₂ at 2.7 Å", "on_the_relaxed_bare_face": "each element's outermost atom lies at a depth of 0.0 Å for B and 0.4 Å for N", "note": "The lattice lengths are the unstrained crystal's, and the bare levels the strained film's.", "hse06_gap_eV": 5.79, "r2scan_rvv10_gap_without_spin_orbit_coupling_eV": 4.96, "spin_orbit_coupling_included": false, "bare_ionisation_energy_eV": 6.48, "bare_electron_affinity_eV": 0.69}, "fit": "8 cells of BN(100) on 1 of BaSnF₆(10-10), with [001] along [0001], in 53.6 Å² and 200 atoms; the film is strained by +1.4% and +1.4% in the plane and −0.6% along its normal", "values": {"valence_offset_eV": 4.68, "conduction_offset_eV": 2.72, "work_of_separation_J_per_m2": 1.34, "shortest_distance_across_A": 1.36, "interface_dipole_eV": -0.0, "alignment": "staggered (type II), with the lower conduction edge in BaSnF₆ and the higher valence edge in BN"}, "standard_errors": {"work_of_separation_J_per_m2": 0.08, "valence_offset_eV": 0.5, "conduction_offset_eV": 0.5, "interface_dipole_eV": 1.33, "shortest_distance_across_A": 0.04}, "definitions": {"valence_offset_eV": "The film's valence edge less the substrate's.", "conduction_offset_eV": "The film's conduction edge less the substrate's.", "work_of_separation_J_per_m2": "The energy to part the interface into two relaxed slabs, with the film still strained.", "shortest_distance_across_A": "The shortest distance between an atom of the substrate and one of the film.", "interface_dipole_eV": "How far joining raises the film's levels against the substrate's, from where a common vacuum level puts them.", "standard_errors": "Rough allowances for tied endings, a field in a slab, charge in r²SCAN's bands or a semimetal's gap on the k-mesh. They aren't statistical, and leave out the method's own error."}, "search": ["the learned potential PET-MAD, with D3's dispersion, relaxed 32 placings of 2 pairs of endings, and has a work of separation of 1.67 J/m² for this one", "BaSnF₆ ends, before relaxing and in one cell of its face, in F, F at 0.4 Å, F at 1.1 Å, BaSn at 1.5 Å (the cut goes through a plane of F₂, and leaves it partly filled, with F)", "BN(100) is made neutral by a partly filled outer plane, and ends, before relaxing and in 2 cells of its face, in B, N₂ at 0.9 Å, B₂ at 1.8 Å, N₂ at 2.7 Å"], "other_endings": ["in the same DFT with BN ending in N, B₂ at 0.9 Å, N₂ at 1.8 Å, B₂ at 2.7 Å, which ranks 0.00 J/m² behind: valence offset +3.67 eV, conduction offset +1.71 eV, dipole +2.65 eV and work of separation 1.51 J/m², with a bare ionisation energy of 10.14 eV for BN and B–F nearest across (its joined cell's furthest atom, of F, moved 3.62 Å; less sure, for states deep in a bare slab's gap, a rearranged joined cell and the start of a reaction or of mixing)", "another pair of endings ties with the first, in this ranking or in the potential's alone, so its values could have come first"], "bonding": "shortest distance across 1.36 Å (B–F, the film's atom first); contacts within 1.17 times their covalent radii and 0.7 Å of both atoms' shortest: B–F 5.6 per nm² at 1.36–1.37 Å", "structure": {"cell_A": [[7.318, 0.0, 0.0], [0.0, 7.32, 0.0], [0.0, 0.0, 48.0]], "symbols": "F F F Ba Sn F F F F F F Ba Sn F F F F F F Ba Sn F F F F F F Ba Sn F F F F F F Ba Sn F F F F F F Ba Sn F F F F F F Ba Sn F F F F F F Ba Sn F F F F F F Ba Sn F F F B N N B B N N B B N N B B N N B B N N B B N N B B N N B B N N B B N N B B N N B B N N B B N N B B N N B B N N B B N N B B N N B B N N B B N N B B N N B B N N B B N N B B N N B B N N B B N N B B N N B B N N B B N N B B N N B B N N B B N N B B N N B B N N B", "substrate_atoms": 72, "positions_from_the_learned_potential_A": [[4.75, 7.03, 6.62], [0.14, 1.07, 6.97], [0.07, 5.91, 7.69], [2.41, 7.28, 8.2], [6.12, 0.06, 8.0], [4.87, 1.55, 8.47], [7.18, 3.29, 8.8], [2.46, 4.73, 9.02], [4.92, 6.19, 9.1], [7.25, 0.45, 9.6], [2.41, 2.18, 9.68], [4.91, 3.66, 10.24], [1.2, 3.68, 10.16], [0.05, 5.21, 10.65], [2.44, 6.92, 10.87], [4.85, 1.09, 11.25], [0.04, 2.61, 11.37], [2.48, 4.05, 11.63], [4.88, 5.83, 11.95], [7.3, 0.03, 12.32], [3.65, 0.0, 12.38], [2.43, 1.5, 12.75], [4.87, 3.24, 12.98], [0.01, 4.75, 13.37], [2.43, 6.23, 13.47], [4.89, 0.42, 13.86], [0.01, 2.16, 14.09], [2.44, 3.66, 14.48], [6.1, 3.66, 14.48], [4.87, 5.16, 14.87], [7.31, 6.9, 15.1], [2.45, 1.09, 15.48], [4.87, 2.57, 15.59], [0.01, 4.08, 15.97], [2.45, 5.82, 16.2], [4.88, 0.0, 16.59], [1.22, 0.0, 16.59], [7.31, 1.5, 16.98], [2.43, 3.24, 17.21], [4.89, 4.75, 17.6], [7.31, 6.23, 17.7], [2.45, 0.42, 18.09], [4.89, 2.16, 18.32], [7.32, 3.66, 18.7], [3.66, 3.66, 18.7], [2.43, 5.16, 19.09], [4.87, 6.9, 19.32], [0.01, 1.09, 19.71], [2.43, 2.57, 19.81], [4.89, 4.08, 20.2], [0.02, 5.82, 20.47], [2.45, 7.32, 20.8], [6.1, 7.32, 20.79], [4.89, 1.5, 21.22], [0.02, 3.29, 21.54], [2.48, 4.75, 21.88], [4.94, 6.24, 21.99], [0.01, 0.44, 22.29], [2.45, 2.1, 22.55], [4.92, 3.67, 22.93], [1.3, 3.65, 23.01], [0.06, 5.11, 23.5], [2.33, 6.88, 23.71], [4.87, 1.11, 24.04], [0.05, 2.58, 24.12], [2.62, 3.92, 24.43], [4.99, 5.82, 24.95], [7.19, 0.05, 24.85], [3.58, 0.02, 25.27], [1.3, 1.75, 26.43], [1.38, 5.48, 26.39], [5.5, 2.23, 26.4], [3.42, 3.84, 41.38], [6.18, 6.6, 41.01], [4.32, 4.74, 41.01], [7.08, 5.67, 40.11], [5.25, 3.84, 40.11], [6.16, 4.76, 39.21], [4.35, 6.57, 39.21], [3.43, 3.84, 38.31], [5.26, 5.67, 38.3], [6.17, 6.58, 37.42], [4.34, 4.75, 37.42], [7.08, 5.67, 36.52], [5.25, 3.84, 36.52], [6.17, 4.75, 35.63], [4.34, 6.58, 35.63], [3.43, 3.84, 34.73], [5.25, 5.67, 34.73], [6.17, 6.58, 33.83], [4.34, 4.75, 33.83], [3.43, 5.67, 32.94], [5.25, 3.84, 32.94], [6.17, 4.75, 32.04], [4.34, 6.58, 32.04], [3.42, 3.83, 31.14], [5.25, 5.67, 31.13], [6.18, 6.6, 30.25], [4.33, 4.74, 30.26], [3.38, 5.65, 29.33], [5.24, 3.8, 29.34], [6.16, 4.76, 28.46], [4.35, 6.56, 28.45], [5.25, 5.65, 28.09], [7.08, 3.84, 41.38], [2.52, 6.6, 41.01], [0.67, 4.74, 41.01], [3.43, 5.67, 40.11], [1.6, 3.84, 40.11], [2.5, 4.76, 39.21], [0.69, 6.57, 39.21], [7.08, 3.84, 38.31], [1.6, 5.67, 38.3], [2.51, 6.58, 37.42], [0.68, 4.75, 37.42], [3.43, 5.67, 36.52], [1.6, 3.84, 36.52], [2.51, 4.75, 35.63], [0.68, 6.58, 35.63], [7.08, 3.84, 34.73], [1.6, 5.67, 34.73], [2.51, 6.58, 33.83], [0.68, 4.75, 33.83], [7.08, 5.67, 32.94], [1.6, 3.84, 32.94], [2.51, 4.75, 32.04], [0.68, 6.58, 32.04], [7.08, 3.84, 31.14], [1.6, 5.67, 31.14], [2.52, 6.59, 30.26], [0.67, 4.74, 30.27], [7.12, 5.68, 29.34], [1.6, 3.82, 29.32], [2.46, 4.79, 28.49], [0.74, 6.53, 28.49], [1.54, 5.6, 27.74], [3.42, 0.18, 41.38], [6.18, 2.94, 41.01], [4.32, 1.08, 41.01], [7.08, 2.01, 40.11], [5.25, 0.18, 40.11], [6.16, 1.1, 39.21], [4.35, 2.91, 39.21], [3.43, 0.18, 38.31], [5.26, 2.01, 38.3], [6.17, 2.92, 37.42], [4.34, 1.09, 37.42], [7.08, 2.01, 36.52], [5.25, 0.18, 36.52], [6.17, 1.09, 35.63], [4.34, 2.92, 35.63], [3.43, 0.18, 34.73], [5.25, 2.01, 34.73], [6.17, 2.92, 33.83], [4.34, 1.09, 33.83], [3.43, 2.01, 32.94], [5.25, 0.18, 32.94], [6.17, 1.09, 32.04], [4.34, 2.92, 32.04], [3.43, 0.18, 31.14], [5.25, 2.01, 31.14], [6.18, 2.93, 30.27], [4.33, 1.08, 30.26], [3.41, 2.0, 29.31], [5.27, 0.22, 29.33], [6.11, 1.15, 28.49], [4.39, 2.87, 28.49], [5.31, 2.08, 27.73], [7.08, 0.18, 41.38], [2.52, 2.94, 41.01], [0.67, 1.08, 41.01], [3.43, 2.01, 40.11], [1.6, 0.18, 40.11], [2.5, 1.1, 39.21], [0.69, 2.91, 39.21], [7.08, 0.18, 38.31], [1.6, 2.01, 38.3], [2.51, 2.92, 37.42], [0.68, 1.09, 37.42], [3.43, 2.01, 36.52], [1.6, 0.18, 36.52], [2.51, 1.09, 35.63], [0.68, 2.92, 35.63], [7.08, 0.18, 34.73], [1.6, 2.01, 34.73], [2.51, 2.92, 33.83], [0.68, 1.09, 33.83], [7.08, 2.01, 32.94], [1.6, 0.18, 32.94], [2.51, 1.09, 32.04], [0.68, 2.92, 32.04], [7.09, 0.18, 31.14], [1.6, 2.0, 31.13], [2.52, 2.93, 30.27], [0.67, 1.08, 30.26], [7.09, 2.01, 29.32], [1.6, 0.18, 29.31], [2.46, 1.15, 28.48], [0.73, 2.88, 28.5], [1.53, 1.95, 27.76]], "relaxed_positions_A": [[4.75, 7.03, 6.62], [0.14, 1.07, 6.97], [0.07, 5.91, 7.69], [2.41, 7.28, 8.2], [6.12, 0.06, 8.0], [4.87, 1.55, 8.47], [7.18, 3.29, 8.8], [2.46, 4.73, 9.02], [4.92, 6.19, 9.1], [7.25, 0.45, 9.6], [2.41, 2.18, 9.68], [4.91, 3.66, 10.24], [1.2, 3.68, 10.16], [0.05, 5.21, 10.65], [2.44, 6.92, 10.87], [4.85, 1.09, 11.25], [0.04, 2.61, 11.37], [2.48, 4.05, 11.63], [4.88, 5.83, 11.95], [7.3, 0.03, 12.32], [3.65, 0.0, 12.38], [2.43, 1.5, 12.75], [4.87, 3.24, 12.98], [0.01, 4.75, 13.37], [2.43, 6.23, 13.47], [4.89, 0.42, 13.86], [0.01, 2.16, 14.09], [2.44, 3.66, 14.48], [6.1, 3.66, 14.48], [4.87, 5.16, 14.87], [7.31, 6.9, 15.1], [2.45, 1.09, 15.48], [4.87, 2.57, 15.59], [0.01, 4.08, 15.97], [2.45, 5.82, 16.2], [4.88, 0.0, 16.59], [1.22, 0.0, 16.59], [7.31, 1.5, 16.98], [2.43, 3.24, 17.21], [4.89, 4.75, 17.6], [7.31, 6.23, 17.7], [2.45, 0.42, 18.09], [4.89, 2.16, 18.32], [7.32, 3.66, 18.7], [3.66, 3.66, 18.7], [2.43, 5.16, 19.09], [4.87, 6.9, 19.32], [0.01, 1.09, 19.71], [2.43, 2.57, 19.81], [4.89, 4.08, 20.2], [0.01, 5.82, 20.44], [2.45, 7.31, 20.86], [6.1, 7.32, 20.8], [4.88, 1.5, 21.2], [0.03, 3.29, 21.49], [2.47, 4.74, 21.83], [4.92, 6.23, 21.95], [0.0, 0.42, 22.29], [2.44, 2.1, 22.55], [4.92, 3.65, 22.97], [1.29, 3.65, 22.97], [0.04, 5.12, 23.46], [2.3, 6.87, 23.62], [4.86, 1.07, 23.95], [0.03, 2.57, 24.05], [2.61, 3.95, 24.38], [4.97, 5.81, 24.85], [7.18, 0.04, 24.89], [3.57, -0.0, 25.2], [1.35, 1.84, 26.28], [1.36, 5.47, 26.28], [5.47, 2.23, 26.28], [3.43, 3.87, 41.29], [6.19, 6.63, 40.92], [4.33, 4.77, 40.92], [7.09, 5.7, 40.02], [5.26, 3.87, 40.02], [6.16, 4.79, 39.12], [4.35, 6.6, 39.12], [3.43, 3.87, 38.22], [5.26, 5.7, 38.21], [6.17, 6.61, 37.33], [4.34, 4.78, 37.33], [7.09, 5.7, 36.43], [5.26, 3.87, 36.43], [6.17, 4.78, 35.54], [4.34, 6.61, 35.54], [3.43, 3.87, 34.64], [5.26, 5.7, 34.64], [6.17, 6.61, 33.74], [4.34, 4.78, 33.74], [3.43, 5.7, 32.85], [5.26, 3.87, 32.85], [6.17, 4.78, 31.95], [4.34, 6.61, 31.95], [3.43, 3.86, 31.05], [5.26, 5.7, 31.04], [6.18, 6.63, 30.14], [4.33, 4.77, 30.15], [3.39, 5.68, 29.24], [5.24, 3.84, 29.25], [6.17, 4.78, 28.34], [4.36, 6.59, 28.33], [5.25, 5.67, 27.95], [7.09, 3.87, 41.29], [2.53, 6.63, 40.92], [0.67, 4.77, 40.92], [3.43, 5.7, 40.02], [1.6, 3.87, 40.02], [2.5, 4.79, 39.12], [0.69, 6.6, 39.12], [7.09, 3.87, 38.22], [1.6, 5.7, 38.21], [2.51, 6.61, 37.33], [0.68, 4.78, 37.33], [3.43, 5.7, 36.43], [1.6, 3.87, 36.43], [2.51, 4.78, 35.54], [0.68, 6.61, 35.54], [7.09, 3.87, 34.64], [1.6, 5.7, 34.64], [2.51, 6.61, 33.74], [0.68, 4.78, 33.74], [7.09, 5.7, 32.85], [1.6, 3.87, 32.85], [2.51, 4.78, 31.95], [0.68, 6.61, 31.95], [7.09, 3.87, 31.05], [1.6, 5.69, 31.05], [2.52, 6.62, 30.16], [0.67, 4.77, 30.16], [7.12, 5.71, 29.24], [1.6, 3.85, 29.24], [2.46, 4.82, 28.38], [0.74, 6.56, 28.36], [1.55, 5.62, 27.63], [3.43, 0.21, 41.29], [6.19, 2.97, 40.92], [4.33, 1.11, 40.92], [7.09, 2.04, 40.02], [5.26, 0.21, 40.02], [6.16, 1.13, 39.12], [4.35, 2.94, 39.12], [3.43, 0.21, 38.22], [5.26, 2.04, 38.21], [6.17, 2.95, 37.33], [4.34, 1.12, 37.33], [7.09, 2.04, 36.43], [5.26, 0.21, 36.43], [6.17, 1.12, 35.54], [4.34, 2.95, 35.54], [3.43, 0.21, 34.64], [5.26, 2.04, 34.64], [6.17, 2.95, 33.74], [4.34, 1.12, 33.74], [3.43, 2.04, 32.85], [5.26, 0.21, 32.85], [6.17, 1.12, 31.95], [4.34, 2.95, 31.95], [3.42, 0.2, 31.05], [5.26, 2.04, 31.05], [6.18, 2.96, 30.16], [4.33, 1.11, 30.16], [3.42, 2.03, 29.23], [5.27, 0.25, 29.24], [6.12, 1.18, 28.36], [4.38, 2.9, 28.39], [5.3, 2.1, 27.62], [7.09, 0.21, 41.29], [2.53, 2.97, 40.92], [0.67, 1.11, 40.92], [3.43, 2.04, 40.02], [1.6, 0.21, 40.02], [2.5, 1.13, 39.12], [0.69, 2.94, 39.12], [7.09, 0.21, 38.22], [1.6, 2.04, 38.21], [2.51, 2.95, 37.33], [0.68, 1.12, 37.33], [3.43, 2.04, 36.43], [1.6, 0.21, 36.43], [2.51, 1.12, 35.54], [0.68, 2.95, 35.54], [7.09, 0.21, 34.64], [1.6, 2.04, 34.64], [2.51, 2.95, 33.74], [0.68, 1.12, 33.74], [7.09, 2.04, 32.85], [1.6, 0.21, 32.85], [2.51, 1.12, 31.95], [0.68, 2.95, 31.95], [7.09, 0.21, 31.05], [1.6, 2.03, 31.04], [2.53, 2.96, 30.17], [0.67, 1.1, 30.16], [7.09, 2.03, 29.24], [1.6, 0.2, 29.22], [2.45, 1.19, 28.38], [0.75, 2.89, 28.4], [1.55, 2.0, 27.62]], "largest_force_eV_per_A": 0.219}, "notes_on_the_results": {"warnings": ["BaSnF₆'s bare levels, and so the dipole, are those of its partly filled plane, and may be far from a real surface's. So may the line-up, where the crystals hardly bond.", "BN's bare levels, and so the dipole, are those of its partly filled plane, and may be far from a real surface's. So may the line-up, where the crystals hardly bond.", "The joined cell has next to no gap in r²SCAN, so the offsets depend on how the states there are filled.", "The joined cell has rearranged, moving an atom of F in BaSnF₆ by 1.9 Å, and another search could end elsewhere.", "The crystals have begun to react or mix, and the values include that. These atoms have lost at least half of their shortest bonds to their own crystal, and are bonded to the other: 3 F of BaSnF₆ (from Sn to B)."]}, "run_times": ["structure search with the learned potential PET-MAD and D3 (200 atoms): 1,236 s on 16 vCPUs (AMD EPYC).", "r²SCAN+rVV10 potentials and edges of a bulk crystal in our DFT code, 2 runs (2 to 8 atoms): 5 to 6 s each on 16 vCPUs (AMD EPYC).", "HSE06 band edges of a bulk crystal in our DFT code, 2 runs (2 to 8 atoms): 6 to 8 s each on 16 vCPUs (AMD EPYC).", "r²SCAN+rVV10 relaxation of a slab in our DFT code, 7 runs (72 to 200 atoms): 103 to 1,883 s each on 16 vCPUs (AMD EPYC, Intel Xeon).", "r²SCAN+rVV10 single point of a slab in our DFT code, 5 runs (72 to 200 atoms): 62 to 446 s each on 16 vCPUs (AMD EPYC, Intel Xeon)."]}